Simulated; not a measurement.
{"material": "C2/m As₂Te₃(001) on R-3m Bi₂Te₂S(0001)", "family": "junctions of semiconductors and insulators", "design": {"substrate": "Bi2Te2S", "film": "As2Te3", "fit": 1}, "method": "One abrupt interface between two stoichiometric slabs in vacuum, at 0 K, with the film strained to the substrate. Indices are on the axes of each space group's standard setting. Each crystal was relaxed beforehand in r²SCAN+rVV10 in VASP. The learned potential PET-MAD ranked its faces and endings, and with D3 chose the arrangement, and but for magnetic metals and some other magnets set the film's thinning and inner displacements and each slab's far face, which DFT holds as they are. r²SCAN+rVV10 in our DFT code (PAW, 480 eV, dipole correction) relaxed up to 6 Å on each side of the interface, and the same atoms of each slab alone, for up to three pairs of endings. The values are those of the pair with the highest work of separation less the cost of its two cuts, which is the potential's less what the bare slabs gain in DFT. Band edges are those of the unstrained bulk crystals in HSE06, plus any spin–orbit shift, lined up by the atoms' potentials in each slab's middle, and followed to the interface along any field there. The spin–orbit shifts of Bi₂Te₂S and As₂Te₃ are HSE06's own, on that build. They're how far the whole zone's edges move, against the mean potential, when the coupling is turned on.", "check_against_measurements": {"summary": "The valence offsets were compared with published measurements on 103 pairs, whatever face was measured, and the conduction offsets on 40, many of them derived from measured gaps. They were 0.91 and 0.93 eV off (root mean square). Half of the valence offsets were within 0.38 eV, but 19 missed by over 1 eV, and the worst by 3.9 eV. Sorted afterwards, those with a face that is said to be made neutral by a partly filled plane, or with a warning of a field, did no better than predicting no change, and those with a gap of over 6 eV were about 1.2 eV off. The work and the dipole are unchecked. About a fifth of the library was added after this comparison: most of its magnets, ordered alloys and semimetals, every crystal of over 24 atoms, and those with Pr, Nd or a noble gas.", "properties": {"valence offset": {"bar": "missed, with a mean error in a change of 0.92 eV, against a bar of 0.35 and 1.76 for predicting no change", "least_change_taken_as_resolved": "0.95 eV"}, "conduction offset": {"bar": "missed, with a mean error in a change of 0.70 eV, against a bar of 0.35 and 1.42 for predicting no change", "least_change_taken_as_resolved": "0.95 eV"}}}, "known_limit": "Our DFT code often warns that a k-mesh, which is shifted off Γ, lacks the crystal's symmetry. For 107 bulk crystals with that warning, the HSE06 gaps were within 0.1 eV of VASP's. Its effect on the slabs is untested.", "warnings": ["Nothing tests how far the two crystals would react in time, or whether this interface could be grown. Other faces, endings or oxygen contents can give very different values."], "caution": "Some of these results are doubtful; see the notes after them.", "substrate": {"formula": "Bi2Te2S", "space_group": "R-3m", "lattice_lengths_A": [4.259, 4.259, 30.581], "face": "(0001)", "cells_in_the_ending": 1, "outer_planes_before_relaxing": "Te, Bi at 1.8 Å", "on_the_relaxed_bare_face": "each element's outermost atom lies at a depth of 0.0 Å for Te, 1.8 Å for Bi and 3.5 Å for S", "hse06_gap_eV": 0.14, "r2scan_rvv10_gap_without_spin_orbit_coupling_eV": 0.61, "spin_orbit_coupling_included": true, "bare_ionisation_energy_eV": 5.33, "bare_electron_affinity_eV": 5.2}, "film": {"formula": "As2Te3", "space_group": "C2/m", "lattice_lengths_A": [14.653, 4.022, 10.022], "face": "(001)", "cells_in_the_ending": 1, "outer_planes_before_relaxing": "As, Te at 1.0 Å, Te at 1.5 Å, As at 3.0 Å", "on_the_relaxed_bare_face": "each element's outermost atom lies at a depth of 0.0 Å for As and 0.8 Å for Te", "note": "The lattice lengths are the unstrained crystal's, and the bare levels the strained film's.", "hse06_gap_eV": 0.58, "r2scan_rvv10_gap_without_spin_orbit_coupling_eV": 0.57, "spin_orbit_coupling_included": true, "bare_ionisation_energy_eV": 4.71, "bare_electron_affinity_eV": 4.13}, "fit": "4 cells of As₂Te₃(001) on 7 of Bi₂Te₂S(0001), with [110] along [10-10], in 110.0 Å² and 225 atoms; the film is strained by −1.9% and −4.9% in the plane and +3.7% along its normal", "values": {"valence_offset_eV": null, "conduction_offset_eV": null, "work_of_separation_J_per_m2": 0.29, "shortest_distance_across_A": 3.41, "interface_dipole_eV": null, "alignment": null}, "standard_errors": {}, "definitions": {"valence_offset_eV": "The film's valence edge less the substrate's.", "conduction_offset_eV": "The film's conduction edge less the substrate's.", "work_of_separation_J_per_m2": "The energy to part the interface into two relaxed slabs, with the film still strained.", "shortest_distance_across_A": "The shortest distance between an atom of the substrate and one of the film.", "interface_dipole_eV": "How far joining raises the film's levels against the substrate's, from where a common vacuum level puts them."}, "search": ["the learned potential PET-MAD, with D3's dispersion, relaxed 32 placings, and has a work of separation of 0.33 J/m² for this one", "Bi₂Te₂S ends, before relaxing and in one cell of its face, in Te, Bi at 1.8 Å", "As₂Te₃ ends, before relaxing and in one cell of its face, in As, Te at 1.0 Å, Te at 1.5 Å, As at 3.0 Å"], "other_endings": [], "bonding": "shortest distance across 3.41 Å (As–Te, the film's atom first); contacts within 1.17 times their covalent radii and 0.7 Å of both atoms' shortest: none", "structure": {"cell_A": [[0.0, 7.377, 0.0], [-14.907, -3.689, 0.0], [0.0, 0.0, 76.8]], "symbols": "Te Bi S Bi Te Te Bi S Bi Te Te Bi S Bi Te Te Bi S Bi Te Te Bi S Bi Te Te Bi S Bi Te Te Bi S Bi Te Te Bi S Bi Te Te Bi S Bi Te Te Bi S Bi Te Te Bi S Bi Te Te Bi S Bi Te Te Bi S Bi Te Te Bi S Bi Te Te Bi S Bi Te Te Bi S Bi Te Te Bi S Bi Te Te Bi S Bi Te Te Bi S Bi Te Te Bi S Bi Te Te Bi S Bi Te As Te Te As Te Te As Te Te As As Te Te As Te Te As Te Te As As Te Te As Te Te As Te Te As As Te Te As Te Te As Te Te As As Te Te As Te Te As Te Te As As Te Te As Te Te As Te Te As As Te Te As Te Te As Te Te As As Te Te As Te Te As Te Te As As Te Te As Te Te As Te Te As As Te Te As Te Te As Te Te As As Te Te As Te Te As Te Te As As Te Te As Te Te As Te Te As", "substrate_atoms": 105, "positions_from_the_learned_potential_A": [[-10.64, 3.69, 8.56], [-10.64, 1.24, 10.33], [-12.77, 2.46, 12.08], [-10.65, 3.69, 13.8], [-10.65, 1.23, 15.58], [-12.78, 2.46, 18.76], [-12.78, 0.0, 20.53], [-10.65, 1.23, 22.26], [-12.78, 2.46, 23.99], [-12.78, 0.0, 25.77], [-10.65, 1.23, 28.95], [-12.78, 2.46, 30.73], [-12.77, -0.0, 32.48], [-10.67, 1.23, 34.23], [-12.79, 2.46, 36.02], [-6.38, 3.69, 8.56], [-6.38, 1.24, 10.33], [-8.51, 2.46, 12.08], [-6.39, 3.69, 13.8], [-6.39, 1.23, 15.58], [-8.52, 2.46, 18.76], [-8.52, 0.0, 20.53], [-6.39, 1.23, 22.26], [-8.52, 2.46, 23.99], [-8.52, 0.0, 25.77], [-6.39, 1.23, 28.95], [-8.52, 2.46, 30.73], [-8.53, 0.02, 32.46], [-6.43, 1.23, 34.18], [-8.5, 2.51, 35.97], [-8.51, 0.0, 8.56], [-8.51, 4.92, 10.33], [-10.64, -1.23, 12.08], [-8.52, -0.0, 13.8], [-8.52, 4.92, 15.58], [-10.65, -1.23, 18.76], [-10.65, 3.69, 20.53], [-8.52, 4.92, 22.26], [-10.65, -1.23, 23.99], [-10.65, 3.69, 25.77], [-8.52, 4.92, 28.95], [-10.65, -1.23, 30.73], [-10.66, 3.68, 32.47], [-8.5, 4.93, 34.17], [-10.66, -1.25, 35.98], [-2.12, 3.69, 8.56], [-2.12, 1.24, 10.33], [-4.25, 2.46, 12.08], [-2.13, 3.69, 13.8], [-2.13, 1.23, 15.58], [-4.26, 2.46, 18.76], [-4.26, 0.0, 20.53], [-2.13, 1.23, 22.26], [-4.26, 2.46, 23.99], [-4.26, 0.0, 25.77], [-2.13, 1.23, 28.95], [-4.26, 2.46, 30.73], [-4.27, 0.0, 32.46], [-2.14, 1.19, 34.15], [-4.24, 2.46, 35.9], [-4.25, 0.0, 8.56], [-4.25, 4.92, 10.33], [-6.38, -1.23, 12.08], [-4.26, -0.0, 13.8], [-4.26, 4.92, 15.58], [-6.39, -1.23, 18.76], [-6.39, 3.69, 20.53], [-4.26, 4.92, 22.26], [-6.39, -1.23, 23.99], [-6.39, 3.69, 25.77], [-4.26, 4.92, 28.95], [-6.39, -1.23, 30.73], [-6.41, 3.7, 32.45], [-4.26, 4.95, 34.17], [-6.41, -1.22, 35.97], [-12.77, 0.0, 8.56], [-12.77, -2.45, 10.33], [-14.9, -1.23, 12.08], [-12.78, -0.0, 13.8], [-12.78, -2.46, 15.58], [-0.0, 2.46, 18.76], [-14.91, -3.69, 20.53], [-12.78, -2.46, 22.26], [-0.0, 2.46, 23.99], [-14.91, -3.69, 25.77], [-12.78, -2.46, 28.95], [-14.91, -1.23, 30.73], [-14.9, 3.66, 32.47], [-12.76, -2.49, 34.17], [-0.0, 2.41, 35.94], [-14.9, -3.69, 8.56], [-14.9, 1.24, 10.33], [-2.12, 6.15, 12.08], [-0.0, 7.38, 13.8], [-14.91, 1.23, 15.58], [-2.13, 6.15, 18.76], [-2.13, 3.69, 20.53], [-0.0, 4.92, 22.26], [-2.13, 6.15, 23.99], [-2.13, 3.69, 25.77], [-0.0, 4.92, 28.95], [-2.13, 6.15, 30.73], [-2.13, 3.68, 32.47], [-0.01, 4.92, 34.22], [-2.16, 6.13, 36.0], [-2.22, 3.32, 68.24], [-14.0, 2.92, 67.35], [-0.09, 2.73, 66.74], [-0.78, 5.36, 65.34], [-1.4, 0.37, 64.19], [-13.57, 1.14, 63.52], [-14.2, 3.55, 62.38], [-14.87, -1.3, 60.89], [-0.95, 5.9, 60.37], [-1.56, 0.87, 59.33], [-13.63, 1.38, 57.99], [-14.23, 3.72, 56.96], [-0.31, 3.54, 56.44], [-0.98, 6.06, 54.95], [-1.61, 1.11, 53.81], [-13.78, 1.89, 53.15], [-14.41, -3.07, 52.02], [-0.17, 3.15, 50.53], [-1.15, 6.66, 50.0], [-1.76, 1.63, 48.97], [-13.84, 2.14, 47.63], [-14.44, -2.89, 46.6], [-0.52, 4.3, 46.08], [-1.18, 6.83, 44.59], [-1.8, 1.87, 43.45], [-13.98, 2.65, 42.77], [-14.61, -2.33, 41.61], [-0.36, 3.99, 40.17], [-1.36, 0.12, 39.59], [-2.02, 2.48, 38.71], [-5.95, 2.4, 68.24], [-2.82, 5.69, 67.35], [-3.82, 1.81, 66.74], [-4.51, 4.43, 65.34], [-5.13, -0.55, 64.19], [-2.39, 3.9, 63.52], [-3.02, 6.31, 62.38], [-3.69, 1.47, 60.89], [-4.67, 4.97, 60.37], [-5.28, -0.06, 59.33], [-2.45, 4.14, 57.99], [-3.05, 6.49, 56.96], [-4.04, 2.62, 56.44], [-4.7, 5.14, 54.95], [-5.33, 0.19, 53.81], [-2.6, 4.66, 53.15], [-3.23, -0.3, 52.02], [-3.89, 2.23, 50.53], [-4.88, 5.74, 50.0], [-5.49, 0.71, 48.97], [-2.66, 4.91, 47.63], [-3.26, -0.12, 46.6], [-4.25, 3.38, 46.08], [-4.91, 5.91, 44.59], [-5.54, 0.92, 43.44], [-2.79, 5.39, 42.78], [-3.43, 0.41, 41.63], [-4.15, 3.02, 40.26], [-5.06, -0.87, 39.63], [-5.76, 1.5, 38.78], [-9.67, 1.47, 68.24], [-6.55, 4.77, 67.35], [-7.55, 0.88, 66.74], [-8.23, 3.51, 65.34], [-8.85, -1.47, 64.19], [-6.12, 2.98, 63.52], [-6.75, 5.39, 62.38], [-7.41, 0.54, 60.89], [-8.4, 4.05, 60.37], [-9.01, -0.98, 59.33], [-6.18, 3.22, 57.99], [-6.78, 5.57, 56.96], [-7.77, 1.69, 56.44], [-8.43, 4.22, 54.95], [-9.06, -0.73, 53.81], [-6.32, 3.73, 53.15], [-6.95, -1.22, 52.02], [-7.62, 1.31, 50.53], [-8.61, 4.82, 50.0], [-9.22, -0.21, 48.97], [-6.38, 3.98, 47.63], [-6.99, -1.05, 46.6], [-7.97, 2.46, 46.08], [-8.64, 4.98, 44.59], [-9.25, -0.0, 43.43], [-6.52, 4.44, 42.82], [-7.15, -0.56, 41.63], [-7.87, 2.05, 40.33], [-8.8, -1.86, 39.62], [-9.4, 0.53, 38.76], [-13.4, 0.55, 68.24], [-10.28, 3.85, 67.35], [-11.27, -0.04, 66.74], [-11.96, 2.59, 65.34], [-12.58, -2.39, 64.19], [-9.85, 2.06, 63.52], [-10.48, 4.47, 62.38], [-11.14, -0.38, 60.89], [-12.13, 3.13, 60.37], [-12.74, -1.9, 59.33], [-9.9, 2.3, 57.99], [-10.51, 4.65, 56.96], [-11.49, 0.77, 56.44], [-12.16, 3.3, 54.95], [-12.79, -1.66, 53.81], [-10.05, 2.81, 53.15], [-10.68, -2.14, 52.02], [-11.35, 0.39, 50.53], [-12.33, 3.89, 50.0], [-12.94, -1.14, 48.97], [-10.11, 3.06, 47.63], [-10.71, -1.97, 46.6], [-11.7, 1.54, 46.08], [-12.36, 4.06, 44.59], [-12.97, -0.9, 43.44], [-10.26, 3.53, 42.81], [-10.88, -1.46, 41.62], [-11.53, 1.16, 40.25], [-12.55, -2.7, 39.58], [-13.12, -0.32, 38.69]], "relaxed_positions_A": [[-10.64, 3.69, 8.56], [-10.64, 1.24, 10.33], [-12.77, 2.46, 12.08], [-10.65, 3.69, 13.8], [-10.65, 1.23, 15.58], [-12.78, 2.46, 18.76], [-12.78, 0.0, 20.53], [-10.65, 1.23, 22.26], [-12.78, 2.46, 23.99], [-12.78, 0.0, 25.77], [-10.65, 1.23, 28.95], [-12.78, 2.46, 30.73], [-12.78, -0.01, 32.48], [-10.66, 1.22, 34.23], [-12.78, 2.45, 36.02], [-6.38, 3.69, 8.56], [-6.38, 1.24, 10.33], [-8.51, 2.46, 12.08], [-6.39, 3.69, 13.8], [-6.39, 1.23, 15.58], [-8.52, 2.46, 18.76], [-8.52, 0.0, 20.53], [-6.39, 1.23, 22.26], [-8.52, 2.46, 23.99], [-8.52, 0.0, 25.77], [-6.39, 1.23, 28.95], [-8.52, 2.46, 30.73], [-8.53, 0.01, 32.46], [-6.41, 1.22, 34.19], [-8.51, 2.49, 35.97], [-8.51, 0.0, 8.56], [-8.51, 4.92, 10.33], [-10.64, -1.23, 12.08], [-8.52, 0.0, 13.8], [-8.52, 4.92, 15.58], [-10.65, -1.23, 18.76], [-10.65, 3.69, 20.53], [-8.52, 4.92, 22.26], [-10.65, -1.23, 23.99], [-10.65, 3.69, 25.77], [-8.52, 4.92, 28.95], [-10.65, -1.23, 30.73], [-10.66, 3.68, 32.46], [-8.5, 4.92, 34.17], [-10.65, -1.26, 35.98], [-2.12, 3.69, 8.56], [-2.12, 1.24, 10.33], [-4.25, 2.46, 12.08], [-2.13, 3.69, 13.8], [-2.13, 1.23, 15.58], [-4.26, 2.46, 18.76], [-4.26, 0.0, 20.53], [-2.13, 1.23, 22.26], [-4.26, 2.46, 23.99], [-4.26, 0.0, 25.77], [-2.13, 1.23, 28.95], [-4.26, 2.46, 30.73], [-4.27, -0.01, 32.45], [-2.12, 1.2, 34.18], [-4.25, 2.45, 35.91], [-4.25, 0.0, 8.56], [-4.25, 4.92, 10.33], [-6.38, -1.23, 12.08], [-4.26, 0.0, 13.8], [-4.26, 4.92, 15.58], [-6.39, -1.23, 18.76], [-6.39, 3.69, 20.53], [-4.26, 4.92, 22.26], [-6.39, -1.23, 23.99], [-6.39, 3.69, 25.77], [-4.26, 4.92, 28.95], [-6.39, -1.23, 30.73], [-6.4, 3.69, 32.45], [-4.25, 4.94, 34.17], [-6.4, -1.24, 35.97], [-12.77, 0.0, 8.56], [-12.77, -2.45, 10.33], [-14.9, -1.23, 12.08], [-12.78, 0.0, 13.8], [-12.78, -2.46, 15.58], [0.0, 2.46, 18.76], [-14.91, -3.69, 20.53], [-12.78, -2.46, 22.26], [0.0, 2.46, 23.99], [-14.91, -3.69, 25.77], [-12.78, -2.46, 28.95], [-14.91, -1.23, 30.73], [-14.9, 3.66, 32.47], [-12.75, -2.5, 34.19], [-0.0, 2.4, 35.95], [-14.9, -3.69, 8.56], [-14.9, 1.24, 10.33], [-2.12, 6.15, 12.08], [0.0, 7.38, 13.8], [-14.91, 1.23, 15.58], [-2.13, 6.15, 18.76], [-2.13, 3.69, 20.53], [0.0, 4.92, 22.26], [-2.13, 6.15, 23.99], [-2.13, 3.69, 25.77], [0.0, 4.92, 28.95], [-2.13, 6.15, 30.73], [-2.12, 3.68, 32.46], [0.0, 4.91, 34.22], [-2.15, 6.12, 35.99], [-2.24, 3.39, 68.21], [-14.02, 3.0, 67.32], [-0.11, 2.8, 66.71], [-0.8, 5.43, 65.3], [-1.42, 0.45, 64.15], [-13.59, 1.21, 63.49], [-14.22, 3.62, 62.35], [-14.89, -1.23, 60.86], [-0.97, 5.97, 60.33], [-1.57, 0.94, 59.3], [-13.65, 1.45, 57.96], [-14.25, 3.8, 56.93], [-0.33, 3.61, 56.41], [-1.0, 6.14, 54.92], [-1.63, 1.18, 53.78], [-13.8, 1.96, 53.12], [-14.43, -2.99, 51.98], [-0.18, 3.23, 50.5], [-1.17, 6.73, 49.97], [-1.78, 1.7, 48.94], [-13.85, 2.21, 47.6], [-14.46, -2.82, 46.56], [-0.54, 4.38, 46.05], [-1.2, 6.9, 44.56], [-1.8, 1.92, 43.37], [-13.99, 2.67, 42.79], [-14.6, -2.35, 41.59], [-0.34, 3.96, 40.2], [-1.35, 0.08, 39.58], [-2.0, 2.47, 38.75], [-5.97, 2.47, 68.21], [-2.84, 5.76, 67.32], [-3.84, 1.88, 66.71], [-4.52, 4.51, 65.3], [-5.15, -0.47, 64.15], [-2.41, 3.98, 63.49], [-3.04, 6.39, 62.35], [-3.71, 1.54, 60.86], [-4.69, 5.05, 60.33], [-5.3, 0.02, 59.3], [-2.47, 4.22, 57.96], [-3.07, 6.56, 56.93], [-4.06, 2.69, 56.41], [-4.72, 5.22, 54.92], [-5.35, 0.26, 53.78], [-2.62, 4.73, 53.12], [-3.25, -0.23, 51.98], [-3.91, 2.3, 50.5], [-4.9, 5.81, 49.97], [-5.51, 0.78, 48.94], [-2.67, 4.98, 47.6], [-3.28, -0.05, 46.56], [-4.27, 3.45, 46.05], [-4.93, 5.98, 44.56], [-5.54, 0.98, 43.37], [-2.8, 5.42, 42.81], [-3.42, 0.4, 41.61], [-4.13, 3.01, 40.31], [-5.05, -0.89, 39.63], [-5.74, 1.51, 38.83], [-9.69, 1.55, 68.21], [-6.57, 4.84, 67.32], [-7.56, 0.96, 66.71], [-8.25, 3.59, 65.3], [-8.87, -1.4, 64.15], [-6.14, 3.05, 63.49], [-6.77, 5.47, 62.35], [-7.43, 0.62, 60.86], [-8.42, 4.12, 60.33], [-9.03, -0.9, 59.3], [-6.19, 3.29, 57.96], [-6.8, 5.64, 56.93], [-7.79, 1.77, 56.41], [-8.45, 4.29, 54.92], [-9.08, -0.66, 53.78], [-6.34, 3.81, 53.12], [-6.97, -1.15, 51.98], [-7.64, 1.38, 50.5], [-8.63, 4.89, 49.97], [-9.23, -0.14, 48.94], [-6.4, 4.06, 47.6], [-7.01, -0.97, 46.56], [-7.99, 2.53, 46.05], [-8.66, 5.06, 44.56], [-9.27, 0.05, 43.36], [-6.53, 4.47, 42.84], [-7.14, -0.56, 41.62], [-7.85, 2.04, 40.38], [-8.78, -1.87, 39.63], [-9.38, 0.54, 38.8], [-13.42, 0.63, 68.21], [-10.3, 3.92, 67.32], [-11.29, 0.04, 66.71], [-11.98, 2.66, 65.3], [-12.6, -2.32, 64.15], [-9.87, 2.13, 63.49], [-10.49, 4.54, 62.35], [-11.16, -0.3, 60.86], [-12.15, 3.2, 60.33], [-12.75, -1.83, 59.3], [-9.92, 2.37, 57.96], [-10.53, 4.72, 56.93], [-11.51, 0.84, 56.41], [-12.18, 3.37, 54.92], [-12.81, -1.58, 53.78], [-10.07, 2.89, 53.12], [-10.7, -2.07, 51.98], [-11.36, 0.46, 50.5], [-12.35, 3.97, 49.97], [-12.96, -1.06, 48.94], [-10.13, 3.14, 47.6], [-10.73, -1.89, 46.56], [-11.72, 1.61, 46.05], [-12.38, 4.14, 44.56], [-12.99, -0.86, 43.36], [-10.27, 3.56, 42.83], [-10.87, -1.47, 41.6], [-11.52, 1.14, 40.28], [-12.53, -2.74, 39.58], [-13.1, -0.34, 38.72]], "largest_force_eV_per_A": 0.015}, "notes_on_the_results": {"warnings": ["Spin–orbit coupling may close or invert Bi₂Te₂S's gap, so its edges may be out by a few tenths of an eV.", "The comparison with measurements had no search of the whole zone, and took every spin–orbit shift from r²SCAN, so it doesn't test how the edges of Bi₂Te₂S and As₂Te₃ are found here."], "why_null": "Values of valence_offset_eV, conduction_offset_eV, interface_dipole_eV and alignment that aren't known to be sound are left out."}, "run_times": ["structure search with the learned potential PET-MAD and D3 (225 atoms): 299 s on 16 vCPUs (AMD EPYC).", "r²SCAN+rVV10 potentials and edges of a bulk crystal in our DFT code, 2 runs (5 to 10 atoms): 6 to 14 s each on 16 vCPUs (AMD EPYC).", "HSE06 band edges of a bulk crystal in our DFT code, 2 runs (5 to 10 atoms): 16 to 19 s each on 16 vCPUs (AMD EPYC).", "r²SCAN+rVV10 relaxation of a slab in our DFT code, 3 runs (105 to 225 atoms): 146 to 1,178 s each on 16 vCPUs (AMD EPYC).", "r²SCAN+rVV10 single point of a slab in our DFT code (225 atoms): 658 s on 60 vCPUs (Intel Xeon).", "r²SCAN+rVV10 single point of a slab in our DFT code, 2 runs (105 to 120 atoms): 156 to 272 s each on 16 vCPUs (AMD EPYC).", "HSE06 band edges of Bi₂Te₂S, at listed points and over the zone, in our DFT code (5 atoms): 21 s on 16 vCPUs (Intel Xeon).", "HSE06 band edges of Bi₂Te₂S over the zone, without and with spin–orbit coupling, each started from r²SCAN, in our DFT code (5 atoms): 418 s on 16 vCPUs (Intel Xeon).", "HSE06 band edges of As₂Te₃, at listed points and over the zone, in our DFT code (10 atoms): 22 s on 16 vCPUs (AMD EPYC).", "HSE06 band edges of As₂Te₃ over the zone, without and with spin–orbit coupling, each started from r²SCAN, in our DFT code (10 atoms): 510 s on 16 vCPUs (Intel Xeon)."]}